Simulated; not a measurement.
{"formula": "Sr7CaPd2O12", "space_group": "R32", "property": "effective masses", "method": {"name": "r²SCAN without spin–orbit coupling or phonons, as the bare bands' conductivity masses, averaged over each edge's carriers at 300 K", "program": "The DFT code and BoltzTraP2 26.3.1"}, "notes": ["A carrier's mass is the harmonic mean over directions.", "The distance to the next band is the least at one k-point, among the states within 0.1 eV of the edge.", "The remaining notes are on the crystal's structure and ground state.", "In our tests on compounds of Rh, Ir, Pd, Pt or Au with oxygen or a halogen, the gap in r²SCAN was typically 30 to 50% narrower than HSE06's, which may itself be too wide."], "caution": "Some of these results are doubtful; see the notes after them.", "structure": {"cell": {"a": 9.721, "c": 11.686}, "sites": [["Sr", "3a", 0, 0, 0], ["Sr", "9d", 0.3686, 0, 0], ["Sr", "9e", 0.6336, 0, 0.5], ["Ca", "3b", 0, 0, 0.5], ["Pd", "6c", 0, 0, 0.2536], ["O", "18f", 0.0255, 0.1833, 0.1518], ["O", "18f", 0.0254, 0.8445, 0.643]], "relaxed_in": "r²SCAN", "starting_structure": "a guess, made by putting other elements into another crystal's structure, and relaxing or resizing it with learned potentials"}, "values": {"electron_mass_mₑ": 4.0, "electron_masses_by_direction_mₑ": {"in the ab plane": 3.8, "along c": 4.4}, "electron_density_of_states_mass_mₑ": 8.0, "effective_density_of_conduction_states_at_300_K_per_cm3": 5.7e+20, "conduction_bottom_at": "Γ", "distance_to_the_next_conduction_band_eV": 0.0, "hole_mass_mₑ": 2.1, "hole_masses_by_direction_mₑ": {"in the ab plane": 2.3, "along c": 1.7}, "hole_density_of_states_mass_mₑ": 1.9, "effective_density_of_valence_states_at_300_K_per_cm3": 6.8e+19, "valence_top_at": "Γ", "distance_to_the_next_valence_band_eV": 0.22}, "ground_state": {"method": "r²SCAN", "program": "dft", "energy_above_hull_meV_per_atom": 0, "magnetic_order": "none"}, "notes_on_the_results": {"notes": ["Two bands meet at the conduction bottom."], "on_the_method": {"known_error": "We have no test on bands as narrow as its electrons', whose masses depend strongly on the functional, and whose real carriers often hop as small polarons."}}, "run_times": {"this_property": ["r²SCAN single point with band energies, 5 runs (22 atoms, 32 k-points): from 13 s (bands at 28 k-points) to 77 s (bands at 320 k-points) on 16 vCPUs (AMD EPYC), summing to 3.7 min.", "BoltzTraP2, band interpolation and Boltzmann transport (22 atoms, 10 bands, 423 irreducible k-points): 6 s on 4 vCPUs (AMD EPYC).", "Together these used 59 vCPU-minutes."]}}